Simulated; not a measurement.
{"material": "amorphous Al₆₃Si₃₇ oxynitride with 20% N", "family": "silicate, aluminate and oxynitride glasses", "design": {"Al": 63, "Mg": 0, "Sr": 0, "La": 0, "Y": 0, "Sc": 0, "Ta": 0, "Ti": 0, "nitrogen": 20}, "nominal_atomic_percent": {"Al": 24.88, "Si": 14.61, "O": 48.4, "N": 12.1}, "method": "One small cell of this glass, which a learned potential quenched from the melt. r²SCAN in the DFT code relaxed the atoms without spin, in a cell whose volume the potential had set, and HSE06 was run on the result. A gap lies between a cell's highest filled and lowest empty levels at Γ, so tail and defect states count. The formation energy is from the elements' crystals and O₂ and N₂ molecules, with no correction. The quench is many orders of magnitude faster than any real melt's, and the glass has no hydrogen or pores, so a deposited film may be denser or lighter. This composition may crystallise, unmix or lose nitrogen when it is really melted.", "check_against_measurements": "None of these values has been checked against measurements.", "atoms_in_the_cell": {"Al": 20, "N": 10, "O": 39, "Si": 12}, "shows_crystalline_order": false, "formation_energy_ev_per_atom": -2.605, "r2scan_gap_ev": 3.656, "hse06_gap_ev": 4.58, "relaxation": {"converged": true, "steps": 7, "energy_change_ev": -0.065, "largest_force_left_ev_per_angstrom": 0.022}, "structure_from_the_learned_potential": {"cubic_cell_side_angstrom": 9.913, "positions_angstrom": {"Al": [[6.746, 6.224, 8.212], [5.711, 4.272, 0.893], [8.58, 1.408, 5.514], [0.974, 9.807, 3.555], [4.003, 9.649, 2.697], [7.97, 0.76, 2.924], [3.429, 8.973, 8.214], [5.858, 8.457, 0.429], [4.74, 1.246, 0.159], [0.037, 2.695, 1.002], [9.881, 5.482, 8.75], [3.638, 1.666, 7.11], [6.811, 8.534, 6.067], [4.421, 6.657, 5.977], [9.881, 4.132, 5.777], [2.635, 5.672, 3.378], [4.306, 3.944, 4.981], [8.495, 3.359, 8.234], [9.375, 8.487, 6.082], [4.114, 6.144, 9.742]], "N": [[0.913, 8.805, 5.149], [0.836, 4.936, 7.204], [9.402, 6.722, 2.658], [0.019, 6.976, 9.89], [6.739, 6.422, 3.168], [8.628, 4.572, 4.305], [5.99, 7.083, 6.801], [6.253, 0.272, 0.51], [1.086, 8.967, 1.853], [4.105, 6.398, 4.142]], "O": [[7.213, 7.551, 9.489], [3.255, 7.897, 6.646], [1.179, 5.458, 4.33], [3.66, 5.0, 6.326], [1.984, 6.319, 1.875], [8.124, 5.109, 8.149], [7.125, 1.592, 4.403], [5.0, 1.02, 3.256], [2.831, 3.038, 7.666], [2.838, 5.477, 8.84], [8.48, 1.613, 1.422], [4.614, 5.685, 1.57], [4.993, 8.196, 2.096], [2.729, 0.328, 6.539], [1.956, 1.367, 3.191], [9.019, 7.696, 7.592], [5.66, 5.322, 9.306], [9.387, 0.856, 3.972], [1.975, 9.19, 9.143], [8.122, 7.805, 4.953], [1.162, 1.508, 0.529], [0.61, 3.678, 2.494], [4.438, 7.872, 9.36], [3.442, 0.321, 1.113], [4.312, 0.675, 8.418], [8.797, 9.625, 9.525], [6.998, 4.068, 2.057], [4.813, 2.896, 0.509], [8.823, 2.814, 6.571], [8.188, 9.827, 6.377], [7.608, 2.07, 8.906], [3.066, 3.829, 3.636], [3.171, 9.082, 4.097], [5.922, 4.175, 4.507], [9.654, 3.808, 9.592], [4.63, 2.226, 5.655], [7.745, 8.96, 2.636], [5.603, 9.692, 5.559], [1.024, 2.913, 5.071]], "Si": [[2.466, 4.592, 7.521], [8.826, 8.041, 9.173], [5.114, 6.706, 2.842], [7.092, 4.727, 3.565], [5.555, 1.148, 4.737], [9.826, 5.216, 3.344], [7.724, 0.882, 0.055], [8.025, 7.519, 3.317], [2.503, 8.968, 5.57], [1.687, 2.863, 3.634], [1.814, 0.052, 0.633], [0.704, 7.308, 1.527]]}}, "structure_relaxed_by_dft": {"cubic_cell_side_angstrom": 9.913, "positions_angstrom": {"Al": [[6.751, 6.209, 8.202], [5.707, 4.261, 0.896], [8.573, 1.397, 5.533], [0.981, 9.819, 3.561], [4.032, 9.647, 2.684], [7.976, 0.763, 2.943], [3.412, 8.988, 8.195], [5.854, 8.46, 0.398], [4.724, 1.261, 0.162], [0.058, 2.7, 1.009], [9.895, 5.498, 8.751], [3.612, 1.654, 7.115], [6.812, 8.523, 6.069], [4.423, 6.642, 5.971], [9.889, 4.13, 5.788], [2.623, 5.7, 3.369], [4.292, 3.928, 4.973], [8.535, 3.355, 8.252], [9.387, 8.473, 6.078], [4.123, 6.143, 9.733]], "N": [[0.927, 8.781, 5.131], [0.839, 4.94, 7.21], [9.397, 6.717, 2.65], [0.029, 6.996, 9.885], [6.732, 6.413, 3.202], [8.624, 4.579, 4.328], [5.999, 7.058, 6.786], [6.241, 0.28, 0.49], [1.061, 8.985, 1.857], [4.093, 6.428, 4.134]], "O": [[7.217, 7.545, 9.483], [3.256, 7.878, 6.629], [1.166, 5.479, 4.326], [3.657, 4.984, 6.319], [1.978, 6.341, 1.859], [8.138, 5.098, 8.146], [7.124, 1.581, 4.424], [5.031, 1.03, 3.224], [2.82, 3.029, 7.684], [2.841, 5.473, 8.84], [8.488, 1.603, 1.427], [4.625, 5.69, 1.565], [5.022, 8.195, 2.086], [2.717, 0.283, 6.584], [1.955, 1.386, 3.191], [9.004, 7.684, 7.591], [5.667, 5.307, 9.298], [9.39, 0.869, 3.992], [1.965, 9.187, 9.139], [8.133, 7.791, 4.961], [1.176, 1.52, 0.495], [0.604, 3.695, 2.499], [4.428, 7.872, 9.356], [3.435, 0.307, 1.109], [4.315, 0.681, 8.419], [8.787, 9.629, 9.515], [6.976, 4.059, 2.081], [4.782, 2.911, 0.497], [8.839, 2.807, 6.579], [8.19, 9.811, 6.386], [7.611, 2.09, 8.924], [3.061, 3.849, 3.622], [3.18, 9.137, 4.093], [5.91, 4.168, 4.527], [9.679, 3.822, 9.608], [4.593, 2.197, 5.634], [7.748, 8.962, 2.666], [5.604, 9.663, 5.524], [1.056, 2.928, 5.085]], "Si": [[2.466, 4.587, 7.528], [8.825, 8.048, 9.167], [5.117, 6.708, 2.84], [7.085, 4.716, 3.583], [5.551, 1.137, 4.721], [9.816, 5.225, 3.356], [7.722, 0.887, 0.058], [8.022, 7.51, 3.329], [2.513, 8.954, 5.559], [1.686, 2.881, 3.632], [1.802, 0.047, 0.632], [0.693, 7.325, 1.529]]}}, "run_times": ["a learned potential's quench at 7 K/ps in LAMMPS, 4 melts to a run, 4 runs (400 atoms): 3,521 to 3,557 s each on 4 vCPUs (Intel Xeon).", "a learned potential's quench of 6 small cells in LAMMPS (81 atoms): 192 s on 4 vCPUs (AMD EPYC).", "r²SCAN relaxation, 6 runs (76 to 81 atoms): 13 to 38 s each on 16 vCPUs (AMD EPYC).", "r²SCAN single point, 6 runs (76 to 81 atoms): 5 to 15 s each on 16 vCPUs (AMD EPYC, Intel Xeon).", "HSE06 single point, 6 runs (76 to 81 atoms): 10 to 26 s each on 16 vCPUs (AMD EPYC, Intel Xeon)."]}